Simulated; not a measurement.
{"series": "Ordered monolayers: R = dodecyl; bare tetragonal SrTiO₃(001), TiO₂-ended; 4.95 molecules per nm²", "what_changes": "the head", "about": "These values are gathered from the members' own records, and the series may have further members that aren't given here. A pair of members is compared in the methods that have both. The methods disagree on it if two put it in opposite orders, each by more than any stated margin, and it's otherwise too close to tell if one is within that margin. Signs are counted likewise. A percentage is null where the mean size is within the margin. Agreement between methods doesn't show that they're right.", "quantities": [{"quantity": "the energy of the equation, per molecule, in eV", "methods_and_checks": ["Plane-wave PAW DFT in VASP 6.6.1, at 0 K with no vibrations. rev-vdW-DF2 relaxed the structures, and r²SCAN+rVV10, optB88-vdW and BEEF-vdW are single points on those. These calculations missed our marks against measured monolayers, as their changes of work function are off by 69 to 87%, mostly too negative, and their energies are unchecked. A second, harder search of 55 random layers found a packing over 0.1 eV lower for 3 of them, by up to 0.3 eV (16%). It moved their changes of work function, which depend strongly on the packing, by about 0.14 eV (12%) on average, and by up to 1.6 eV."], "members": [{"member": "R–COOH → RCOO* + H*", "rev-vdW-DF2": -2.66, "r²SCAN+rVV10": -2.9, "optB88-vdW": -3.2, "BEEF-vdW": -2.15}, {"member": "R–NH₂ → RNH₂*", "rev-vdW-DF2": -1.97, "r²SCAN+rVV10": -2.07, "optB88-vdW": -2.45, "BEEF-vdW": -1.57}, {"member": "R–OH → RO* + H*", "note": "Protons moved as it relaxed. In each cell the molecules have given 2 to the face, where by the equation they give 3. The values are of the relaxed structure.", "rev-vdW-DF2": -2.26, "r²SCAN+rVV10": -2.41, "optB88-vdW": -2.74, "BEEF-vdW": -1.79}, {"member": "R–PO(OH)₂ → RPO₃H* + H*", "note": "A proton has passed between the cell's heads, which hold 0 and 1 and 2 acidic H, so the equation gives only their average form.", "rev-vdW-DF2": -3.39, "r²SCAN+rVV10": -3.68, "optB88-vdW": -3.96, "BEEF-vdW": -2.63}, {"member": "R–SH → RS* + H*", "note": "Protons moved as it relaxed. In each cell the molecules have given 2 to the face, where by the equation they give 3. The values are of the relaxed structure.", "rev-vdW-DF2": -1.95, "r²SCAN+rVV10": -2.1, "optB88-vdW": -2.43, "BEEF-vdW": -1.44}, {"member": "R–SO₃H → RSO₃* + H*", "rev-vdW-DF2": -2.98, "r²SCAN+rVV10": -3.28, "optB88-vdW": -3.56, "BEEF-vdW": -2.34}], "agreement": {"margin": 0.1, "all methods": {"on_each_member's_sign": {"agree": 6, "disagree": 0}, "on_each_pair's_order": {"agree": 14, "disagree": 0, "too_close_to_tell": 1}}, "r²SCAN+rVV10 against rev-vdW-DF2": {"on_each_member's_sign": {"agree": 6, "disagree": 0}, "on_each_pair's_order": {"agree": 14, "disagree": 0, "too_close_to_tell": 1}, "mean_difference": -0.205, "mean_absolute_difference_as_percent_of_the_mean_size": 8.1, "mean_absolute_difference_in_changes_between_members_as_percent_of_their_mean_size": 14.2}, "optB88-vdW against rev-vdW-DF2": {"on_each_member's_sign": {"agree": 6, "disagree": 0}, "on_each_pair's_order": {"agree": 14, "disagree": 0, "too_close_to_tell": 1}, "mean_difference": -0.522, "mean_absolute_difference_as_percent_of_the_mean_size": 20.6, "mean_absolute_difference_in_changes_between_members_as_percent_of_their_mean_size": 7.8}, "BEEF-vdW against rev-vdW-DF2": {"on_each_member's_sign": {"agree": 6, "disagree": 0}, "on_each_pair's_order": {"agree": 14, "disagree": 0, "too_close_to_tell": 1}, "mean_difference": 0.548, "mean_absolute_difference_as_percent_of_the_mean_size": 21.6, "mean_absolute_difference_in_changes_between_members_as_percent_of_their_mean_size": 21.7}}}, {"quantity": "the change of work function, in eV", "methods_and_checks": ["Plane-wave PAW DFT in VASP 6.6.1, at 0 K with no vibrations. rev-vdW-DF2 relaxed the structures, and r²SCAN+rVV10, optB88-vdW and BEEF-vdW are single points on those. These calculations missed our marks against measured monolayers, as their changes of work function are off by 69 to 87%, mostly too negative, and their energies are unchecked. A second, harder search of 55 random layers found a packing over 0.1 eV lower for 3 of them, by up to 0.3 eV (16%). It moved their changes of work function, which depend strongly on the packing, by about 0.14 eV (12%) on average, and by up to 1.6 eV."], "members": [{"member": "R–COOH → RCOO* + H*", "rev-vdW-DF2": -0.85, "r²SCAN+rVV10": -0.77, "optB88-vdW": -0.83, "BEEF-vdW": -0.75}, {"member": "R–NH₂ → RNH₂*", "rev-vdW-DF2": -2.89, "r²SCAN+rVV10": -2.89, "optB88-vdW": -2.9, "BEEF-vdW": -2.88}, {"member": "R–OH → RO* + H*", "note": "Protons moved as it relaxed. In each cell the molecules have given 2 to the face, where by the equation they give 3. The values are of the relaxed structure.", "rev-vdW-DF2": -1.17, "r²SCAN+rVV10": -1.07, "optB88-vdW": -1.17, "BEEF-vdW": -1.12}, {"member": "R–PO(OH)₂ → RPO₃H* + H*", "note": "A proton has passed between the cell's heads, which hold 0 and 1 and 2 acidic H, so the equation gives only their average form.", "rev-vdW-DF2": -0.77, "r²SCAN+rVV10": -0.65, "optB88-vdW": -0.76, "BEEF-vdW": -0.68}, {"member": "R–SH → RS* + H*", "note": "Protons moved as it relaxed. In each cell the molecules have given 2 to the face, where by the equation they give 3. The values are of the relaxed structure.", "rev-vdW-DF2": -0.38, "r²SCAN+rVV10": -0.26, "optB88-vdW": -0.37, "BEEF-vdW": -0.32}, {"member": "R–SO₃H → RSO₃* + H*", "rev-vdW-DF2": -0.42, "r²SCAN+rVV10": -0.28, "optB88-vdW": -0.41, "BEEF-vdW": -0.31}], "agreement": {"margin": 0.3, "all methods": {"on_each_member's_sign": {"agree": 4, "disagree": 0, "too_close_to_tell": 2}, "on_each_pair's_order": {"agree": 12, "disagree": 0, "too_close_to_tell": 3}}, "r²SCAN+rVV10 against rev-vdW-DF2": {"on_each_member's_sign": {"agree": 4, "disagree": 0, "too_close_to_tell": 2}, "on_each_pair's_order": {"agree": 12, "disagree": 0, "too_close_to_tell": 3}, "mean_difference": 0.0933, "mean_absolute_difference_as_percent_of_the_mean_size": 8.6, "mean_absolute_difference_in_changes_between_members_as_percent_of_their_mean_size": 5.6}, "optB88-vdW against rev-vdW-DF2": {"on_each_member's_sign": {"agree": 6, "disagree": 0}, "on_each_pair's_order": {"agree": 13, "disagree": 0, "too_close_to_tell": 2}, "mean_difference": 0.00667, "mean_absolute_difference_as_percent_of_the_mean_size": 0.9, "mean_absolute_difference_in_changes_between_members_as_percent_of_their_mean_size": 1.2}, "BEEF-vdW against rev-vdW-DF2": {"on_each_member's_sign": {"agree": 6, "disagree": 0}, "on_each_pair's_order": {"agree": 13, "disagree": 0, "too_close_to_tell": 2}, "mean_difference": 0.07, "mean_absolute_difference_as_percent_of_the_mean_size": 6.5, "mean_absolute_difference_in_changes_between_members_as_percent_of_their_mean_size": 4.6}}}]}